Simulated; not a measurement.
{"subject": "a clean grain boundary", "material": "C (diamond)", "boundary": "Σ21 (4-21)[11-2] symmetric tilt boundary", "method": "Plane-wave PAW DFT in our DFT code, at 0 K, without vibrations or spin–orbit coupling. The cell is a periodic bicrystal of 104 atoms, with two equivalent boundaries about 10 Å apart. r²SCAN relaxed its atoms (to 0.01 eV/Å, from a shaken start in place of the program's test for saddles) and its third vector, with the other two held at r²SCAN's bulk lattice. The boundary's energy is the bicrystal's excess over the perfect crystal, on the same k-points in the plane. The work of separation is the energy to part one boundary into two faces in the same repeat, so it has no plastic work and no larger reconstruction. The faces are as the cut leaves them, and may keep part of the boundary. r²SCAN relaxed the faces on a coarser mesh, and their energy is on the bicrystal's. The values in HSE06 and PBEsol are single points on r²SCAN's structures, scaled evenly to each method's own bulk volume. The bicrystal's mesh has 16 k-points (12 in HSE06), a Gaussian smearing of 0.01 eV is extrapolated to none, and the smooth cutoff's middle is 450 eV in r²SCAN, 390 eV in HSE06 and 450 eV in PBEsol. The search for lower electronic states was on for these energies.", "search": "Potentials only proposed the structures. 1,814 trials, many with annealing, varied the grains' slide and the boundary's number of atoms, in repeats of up to 2 coincidence cells. Most ran on Tersoff's and Kumagai's potentials for silicon, scaled to this lattice, and the learned potential PET-MAD ranked the best. The first two searches, which were independent, ended on the same energy. r²SCAN relaxed 4 candidates, and this is the lowest that ended soundly, or the simplest within 0.003 J/m² plus 0.7% of it. The cut is the weakest that the potential found among 123 flat and wavy ones.", "lab_check": "Our energies of semiconductors' boundaries have no lab check, as we found no usable measurement in Si or Ge.", "our_tests": "These are of samples from all our crystals. Of 62 boundaries searched again, about three times as long and from other seeds, 4 fell by 3 to 5% in energy and no other by over 1%. In 30, grains 1.7 times as thick changed the energy by 1.3% on average (at most 6.5%), and the excess volume by 0.03 Å (10% of its mean). Relaxing 13 again, with no symmetry and the program's own tolerances and test for saddles, left 12 within 0.5%, while one grain of the other transformed. On six, VASP's r²SCAN was within 3% of our DFT code's in the work of separation, and in the energy within 4%, or 0.003 J/m² for a twin of 0.02.", "doubts": ["Its work of separation is an upper bound, as a larger repeat or a further search may find a weaker cut.", "Some of these results are doubtful; see the notes after them."], "geometry": {"relation": "The upper grain is the lower one turned by 180° about the boundary's normal.", "disorientation_deg": 44.4, "lower_grain's_directions": {"x": "[11-2]", "y": "[132]"}, "r²SCAN_lattice_constants_A": [3.56, 3.56, 3.56], "in_series": ["symmetric tilt about [11-2], at 44.4° (the tilt angle, which is 0° on (1-10))"]}, "boundary_energy_J_m2": {"r²SCAN": 4.295, "HSE06": 4.355, "PBEsol": 4.125}, "work_of_separation_J_m2": {"r²SCAN": 5.89, "HSE06": 6.42, "PBEsol": 6.18}, "agreement": "The methods agree on the sign of the boundary's energy, and span 5% of r²SCAN's value. The methods agree on the sign of the work of separation, and span 9% of r²SCAN's value.", "r²SCAN_plain_faces": {"about": "r²SCAN relaxed the perfect crystal's slab, 14 Å thick or more and in its smallest repeat, at the flat cut on this plane that the potential found weakest. Where the grains' planes differ, it's the mean of their two slabs. The work to those faces is the work of that cleaving less the boundary's energy.", "work_of_cleaving_the_perfect_crystal_J_m2": 10.18, "work_of_separation_to_those_faces_J_m2": 5.89}, "r²SCAN_form": {"about": "A bond joins atoms within 1.93 Å. An atom is disturbed if its nearest shells, of twelve or more atoms, lie, as a root mean square, over a tenth of the shortest bond from their places in either grain. A hole's radius is the distance from its middle to the nearest nucleus. Counts are for one boundary.", "excess_volume_A3_per_A2": 0.16, "repeat_in_coincidence_cells": 1, "repeat's_area_A2": 29.0, "the_boundary's_plane_is": "no mirror or glide plane", "disturbed_atoms_per_nm2": 86.1, "net_bonds_missing_per_nm2": 0.0, "bonds_cut_in_separation_per_nm2": 20.7, "shortest_distances_A": {"bicrystal": {"C–C": 1.46}, "bulk": {"C–C": 1.54}}, "roomiest_hole's_radius_A": {"bicrystal": 1.82, "bulk": 1.54}}, "r²SCAN_sites": {"about": "The 12 most disturbed of the boundary's unlike sites, and then the bulk's.", "columns": ["element", "height_over_the_boundary_A", "in_each_repeat", "bonds", "shortest_bond_A", "mean_bond_A", "voronoi_volume_A3", "bader_charge_e"], "rows": [["C", 0.31, 1, 4, 1.55, 1.56, 6.1, 0.0], ["C", 0.28, 1, 4, 1.46, 1.5, 5.5, 0.02], ["C", -0.58, 1, 4, 1.53, 1.6, 6.4, -0.04], ["C", -0.97, 1, 4, 1.46, 1.55, 6.0, -0.03], ["C", -0.62, 1, 4, 1.5, 1.56, 6.0, -0.01], ["C", -1.19, 1, 4, 1.46, 1.5, 5.4, -0.01], ["C", 0.43, 1, 4, 1.53, 1.6, 6.5, -0.04], ["C", -1.05, 1, 4, 1.54, 1.56, 6.3, 0.01], ["C", 0.3, 1, 4, 1.48, 1.5, 5.5, -0.03], ["C", -1.27, 1, 4, 1.54, 1.6, 6.8, -0.04], ["C", -1.84, 1, 4, 1.5, 1.52, 5.5, 0.01], ["C", -2.2, 1, 4, 1.47, 1.53, 5.6, 0.01], ["C", "bulk", null, 4, 1.54, 1.54, 5.6, 0.0]]}, "band_edges_eV": {"about": "The bicrystal's levels are of its sampled k-points alone, which can miss their extremes by tenths of an eV, and a level within about 0.05 eV of an edge can't be told from it. The grains' edges are the perfect crystal's, aligned by the potentials at the atoms in their middles, and where the grains differ, the edge nearer to midgap is taken, and their offset alone narrows the cell's gap. A level beyond its edge, or a gap wider than the crystal's, comes from that sampling or the thin grains, and means only that no level was found in the gap there.", "r²SCAN": {"gap": 4.4, "the_perfect_crystal's_gap": 4.36, "highest_filled_level_over_the_valence_edge": -0.22, "lowest_empty_level_over_the_conduction_edge": -0.18}, "HSE06": {"gap": 5.52, "the_perfect_crystal's_gap": 5.36, "highest_filled_level_over_the_valence_edge": -0.23, "lowest_empty_level_over_the_conduction_edge": -0.07}, "PBEsol": {"gap": 4.08, "the_perfect_crystal's_gap": 4.04, "highest_filled_level_over_the_valence_edge": -0.21, "lowest_empty_level_over_the_conduction_edge": -0.17}}, "r²SCAN_other_forms": [{"repeat_in_coincidence_cells": 1, "boundary_energy_J_m2": 4.662, "excess_volume_A3_per_A2": 0.17}, {"repeat_in_coincidence_cells": 1, "boundary_energy_J_m2": 4.685, "excess_volume_A3_per_A2": 0.14}], "r²SCAN_structure": {"about": "The relaxed bicrystal, in Cartesian Å. One boundary lies at z = 10.26, and the other at about 0.", "cell": [[4.36, 0.0, 0.0], [0.0, 6.66, 0.0], [0.0, 0.0, 20.526]], "atoms": ["C 1.63 4.70 0.28", "C 2.95 5.46 0.30", "C 2.07 3.19 0.31", "C 3.63 3.19 0.43", "C 2.94 0.27 0.69", "C 0.06 0.66 0.81", "C 3.77 4.55 1.14", "C 0.02 2.16 1.35", "C 0.79 4.98 1.43", "C 1.44 2.69 1.63", "C 0.78 6.44 1.88", "C 2.21 0.30 2.05", "C 1.48 4.05 2.37", "C 2.96 4.53 2.49", "C 2.20 1.72 2.59", "C 3.66 2.17 2.78", "C 2.95 5.98 3.04", "C 0.04 6.46 3.23", "C 3.68 3.58 3.44", "C 0.77 4.06 3.68", "C 0.03 1.23 3.78", "C 1.48 1.71 3.98", "C 0.76 5.49 4.22", "C 2.22 5.98 4.40", "C 1.49 3.12 4.62", "C 2.95 3.58 4.80", "C 2.21 0.76 4.95", "C 3.66 1.23 5.15", "C 2.94 5.01 5.38", "C 0.04 5.49 5.57", "C 3.67 2.65 5.78", "C 0.77 3.12 5.97", "C 0.03 0.27 6.09", "C 1.48 0.75 6.30", "C 0.76 4.54 6.58", "C 2.21 5.01 6.75", "C 1.50 2.19 6.93", "C 2.95 2.65 7.17", "C 2.20 6.45 7.25", "C 3.67 0.26 7.41", "C 2.94 4.08 7.80", "C 4.35 4.54 7.99", "C 3.73 1.67 8.06", "C 0.80 2.19 8.29", "C 4.34 6.00 8.43", "C 1.41 6.46 8.56", "C 0.76 3.62 8.99", "C 1.52 1.16 9.07", "C 2.16 4.21 9.22", "C 3.04 1.27 9.30", "C 2.13 5.71 9.65", "C 3.53 6.33 9.68", "C 2.73 1.96 10.54", "C 1.41 1.20 10.57", "C 2.29 3.47 10.57", "C 0.73 3.47 10.69", "C 1.42 6.40 10.95", "C 4.30 6.00 11.07", "C 0.60 2.11 11.40", "C 4.34 4.50 11.62", "C 3.57 1.68 11.69", "C 2.92 3.97 11.89", "C 3.59 0.22 12.14", "C 2.15 6.36 12.31", "C 2.88 2.61 12.63", "C 1.40 2.13 12.76", "C 2.16 4.94 12.86", "C 0.70 4.49 13.04", "C 1.41 0.68 13.30", "C 4.32 0.20 13.50", "C 0.68 3.08 13.70", "C 3.59 2.60 13.94", "C 4.33 5.43 14.04", "C 2.88 4.95 14.24", "C 3.60 1.17 14.48", "C 2.14 0.68 14.66", "C 2.87 3.54 14.88", "C 1.41 3.08 15.06", "C 2.15 5.90 15.21", "C 0.70 5.43 15.41", "C 1.42 1.65 15.64", "C 4.32 1.17 15.84", "C 0.69 4.01 16.04", "C 3.59 3.54 16.24", "C 4.33 6.39 16.36", "C 2.88 5.91 16.57", "C 3.60 2.12 16.84", "C 2.15 1.65 17.02", "C 2.86 4.47 17.19", "C 1.41 4.01 17.43", "C 2.16 0.21 17.51", "C 0.69 6.40 17.67", "C 1.42 2.58 18.07", "C 0.01 2.12 18.25", "C 0.63 4.99 18.32", "C 3.56 4.47 18.55", "C 0.02 0.66 18.69", "C 2.95 0.20 18.82", "C 3.60 3.04 19.25", "C 2.84 5.50 19.34", "C 2.20 2.45 19.48", "C 1.32 5.39 19.56", "C 2.23 0.95 19.91", "C 0.83 0.33 19.95"]}, "notes_on_the_results": {"doubts": ["The boundaries' dipoles leave a field in the grains, of about 0.1 V across one, which shifts this cell's levels.", "In r²SCAN and HSE06 the cleaved cell is spin-polarised."]}, "run_times": ["search for the boundary's low forms, on Tersoff's potential for silicon (in LAMMPS) and the learned potential PET-MAD: 1,158 s on 16 vCPUs (AMD EPYC).", "search for the boundary's low forms, on Kumagai's potential for silicon (in LAMMPS) and the learned potential PET-MAD: 1,246 s on 16 vCPUs (Intel Xeon).", "r²SCAN relaxation of the bulk, in our DFT code (2 atoms): 4 s on 16 vCPUs (AMD EPYC).", "r²SCAN relaxation of one form of the boundary, with single points of it and of the perfect crystal, in our DFT code, 4 runs (104 atoms): 33 to 99 s each on 16 vCPUs (AMD EPYC, Intel Xeon).", "r²SCAN single points of the bicrystal and the perfect crystal, in our DFT code, 3 runs (104 atoms): 53 to 95 s each on 16 vCPUs (AMD EPYC, Intel Xeon).", "search for the weakest cut, on the learned potential PET-MAD (104 atoms): 103 s on 16 vCPUs (AMD EPYC).", "r²SCAN relaxation and single point of the cleaved cell, in our DFT code, 2 runs (74 to 104 atoms): 488 to 615 s each on 16 vCPUs (Intel Xeon).", "HSE06 relaxation of the bulk, in our DFT code (2 atoms): 16 s on 16 vCPUs (AMD EPYC).", "HSE06 single points of the bicrystal and the perfect crystal, in our DFT code (104 atoms): 23 s on one H100.", "HSE06 single point of the cleaved cell, in our DFT code (104 atoms): 49 s on one H100.", "PBEsol relaxation of the bulk, in our DFT code (2 atoms): 5 s on 16 vCPUs (AMD EPYC).", "PBEsol single points of the bicrystal and the perfect crystal, in our DFT code (104 atoms): 34 s on 16 vCPUs (Intel Xeon).", "PBEsol single point of the cleaved cell, in our DFT code (104 atoms): 59 s on 16 vCPUs (AMD EPYC).", "search for the perfect crystal's weakest flat cut, on the learned potential PET-MAD (74 atoms): 45 s on 8 vCPUs (Intel Xeon)."]}